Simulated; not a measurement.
{"material": "A monolayer of CuBiP₂S₆, of CuInP₂S₆'s type, with added electrons or holes", "series": ["A monolayer of CuBiP₂S₆, of CuInP₂S₆'s type: the density of added electrons changes"], "method": "Plane-wave PAW DFT in VASP, for free-standing layers, in r²SCAN+rVV10, PBEsol, PBEsol with spin–orbit coupling and LDA at 600 eV and 15×15 k-points. Each method's structures were relaxed with no field or carriers, and their atoms are held, so only the electrons respond. Electrons are added, or for a negative density taken away, with Fermi–Dirac fillings at 300 K and a truncated Coulomb interaction. So their field is the same on both sides, as between two distant, equal gates. A point is null where that field would pull the electrons out into the vacuum. Energies are the electrons' free energies. There is no magnetism, and spin–orbit coupling only where it's named, though it can decide which valleys the carriers fill. VASP's BRMIX warning comes at the first mixing, since the runs start from neutral atoms. Each layer's type of structure is assumed, and it may never have been made in that form. The FFT grids are set by hand, so that compared runs share them, and VASP warns wherever one is under its accurate size.", "definitions": "The cell is hexagonal, with 10 atoms. The polar shift is the height of the mobile ion (Cu or Ag) over the middle of the chalcogens' two planes. The top of the reversal is the highest point of the path by which every cell reverses at once, with the lattice held and with no field or carriers. The opposite polarity is the polar form's mirror image, with the opposite steps. The potential's step is the electrostatic potential in the vacuum above less that below, and so is positive where the dipole points up. With carriers, each side's sloping potential is carried on to the plane midway between the outermost atoms. Each list runs over the stated points.", "known_errors": ["The response to carriers wasn't checked against measurements in these layers.", "With the atoms held, the lattice's own response is missing."], "added_electrons_1e13_per_cm2": [-10, -3, -1, 0, 1, 3], "polar form": {"potential's_step_mV": {"r²SCAN+rVV10": [347.2, 308.4, 291.4, 281.0, 285.3, 293.4], "PBEsol": [305.9, 289.1, 278.2, 273.2, 276.7, 282.6], "PBEsol with spin–orbit coupling": [296.0, 278.1, 267.6, 262.6, 265.7, 271.8], "LDA": [281.2, 273.1, 269.4, 267.1, 271.2, 278.7]}, "Fermi_level_over_the_carriers'_band_edge_meV": {"r²SCAN+rVV10": [-20.0, 28.0, 60.0, null, 3.0, 54.0], "PBEsol": [-23.0, 25.0, 58.0, null, 3.0, 53.0], "PBEsol with spin–orbit coupling": [-30.0, 20.0, 52.0, null, 11.0, 70.0], "LDA": [-26.0, 24.0, 56.0, null, 0.0, 49.0]}}, "energies_meV_per_cell": {"the top of the reversal over the polar form": {"r²SCAN+rVV10": [148.72, 165.54, 178.52, 186.66, 181.16, 170.43], "PBEsol": [63.48, 123.35, 148.47, 162.61, 155.21, 141.03], "LDA": [62.1, 123.96, 149.02, 163.0, 156.02, 142.6]}}, "r²SCAN+rVV10_structure_of_the_polar_form": {"cell_A": [[5.4127, -3.125, 0.0], [5.4127, 3.125, 0.0], [0.0, 0.0, 18.0]], "fractional_positions": {"Cu": "0.3333 0.3333 0.5753", "Bi": "0.6667 0.6667 0.4846", "P": "0.0000 0.0000 0.5601; 0.0000 0.0000 0.4348", "S": "0.9906 0.3164 0.5958; 0.6709 0.2874 0.4042; 0.6931 0.9906 0.5958; 0.0417 0.6709 0.4042; 0.3164 0.6931 0.5958; 0.2874 0.0417 0.4042"}}, "run_times": ["r²SCAN+rVV10 relaxation in VASP, 5 runs (10 atoms): 410 to 1,642 s each on 16 vCPUs (AMD EPYC, Intel Xeon).", "r²SCAN+rVV10 relaxation in VASP, 2 runs (10 atoms): 796 to 1,013 s each on 32 vCPUs (AMD EPYC).", "r²SCAN+rVV10 elastic band in VASP, 5 runs (10 atoms): 1,816 to 3,614 s each on 32 vCPUs (AMD EPYC).", "r²SCAN+rVV10 single point with carriers in VASP, 12 runs (10 atoms): 234 to 1,516 s each on 32 vCPUs (AMD EPYC, Intel Xeon).", "PBEsol relaxation in VASP, 2 runs (10 atoms): 338 to 917 s each on 8 vCPUs (AMD EPYC, Intel Xeon).", "PBEsol relaxation in VASP, 4 runs (10 atoms): 742 to 992 s each on 16 vCPUs (AMD EPYC).", "PBEsol elastic band in VASP, 3 runs (10 atoms): 1,894 to 2,502 s each on 32 vCPUs (AMD EPYC, Intel Xeon).", "PBEsol single point with carriers in VASP, 12 runs (10 atoms): 147 to 543 s each on 32 vCPUs (AMD EPYC, Intel Xeon).", "PBEsol single point with carriers and spin–orbit coupling in VASP, 6 runs (10 atoms): 898 to 1,636 s each on 32 vCPUs (AMD EPYC, Intel Xeon).", "LDA relaxation in VASP, 2 runs (10 atoms): 337 to 914 s each on 8 vCPUs (AMD EPYC, Intel Xeon).", "LDA relaxation in VASP, 4 runs (10 atoms): 804 to 1,092 s each on 16 vCPUs (AMD EPYC).", "LDA elastic band in VASP, 3 runs (10 atoms): 1,733 to 1,878 s each on 32 vCPUs (AMD EPYC, Intel Xeon).", "LDA single point with carriers in VASP, 12 runs (10 atoms): 116 to 559 s each on 32 vCPUs (AMD EPYC, Intel Xeon)."]}